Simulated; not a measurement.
{"formula": "Ti3CuAl2N", "space_group": "Fd-3m", "property": "orbital make-up of the electronic states", "method": {"name": "r²SCAN, with Löwdin's projections of the states", "program": "our DFT code", "known_error": "In our tests on 61 crystals, our DFT code and VASP agreed within 0.05 eV on a centre and 1 point on a share nine times in ten, but another choice of orbitals often changes a share by 10 to 60% of itself, and typically moves a centre by 0.1 eV, or by 0.3 for an early metal's d and 0.7 for a metal's p."}, "notes": ["Our DFT code projects the states on free atoms' orbitals, made orthogonal by Löwdin's method, and our own script averages over energy, so counts and shares are approximate.", "A shell's centre is the mean energy of the middle 80% of its filled states, over all its element's atoms, and its marks are the means around their 10% and 90% points. Its count includes its share of the bonds, so a formally empty shell has one too.", "What a shell has below the lowest energy that is counted, as in the 2s bands of N, O and F, is left out, so its count can be short.", "Energies are from the Fermi level, and states are counted down to −12 eV. A shell may have gaps between its marks, so its centre is a mean and needn't be a level. Weight in a distant band can pull a mark far out, and the centre too.", "Densities of states are of both spins, and are converged to about 5%, except beside narrow peaks and in dips. Those at the Fermi level are averaged over about 0.1 eV, so beside a steep edge they take in its tail.", "The rest of the states lies in shells that aren't named, such as most elements' outer s, or in no orbital, as between the atoms. Most metals' empty p shells aren't projected on, so their neighbours' counts and shares take in part of that weight."], "values": {"filled_shells": {"Ti 3d": {"electrons_per_atom": 2.8, "centre_eV": -1.87, "lower_mark_eV": -5.2, "upper_mark_eV": -0.2}, "Cu 3d": {"electrons_per_atom": 9.7, "centre_eV": -4.02, "lower_mark_eV": -4.8, "upper_mark_eV": -3.1}, "Al 3p": {"electrons_per_atom": 2.6, "centre_eV": -3.23, "lower_mark_eV": -7.2, "upper_mark_eV": -0.9}, "N 2p": {"electrons_per_atom": 4.1, "centre_eV": -4.93, "lower_mark_eV": -6.1, "upper_mark_eV": -3.7}}, "states_at_the_fermi_level_per_eV_per_atom": 0.65, "mean_states_per_eV_per_atom_in_ranges_from_the_fermi_level": {"−1.5 to 0 eV": 0.59, "−0.3 to 0 eV": 0.68, "0 to 0.3 eV": 0.4, "0 to 1.5 eV": 0.51}, "shares_at_the_fermi_level_percent": {"Ti 3d": 79, "Al 3p": 8, "Cu 3d": 4, "N 2p": 1, "the rest": 7}, "states_at_the_fermi_level_per_eV_per_atom_of_its_element": {"Ti 3d": 1.2, "Cu 3d": 0.16, "Al 3p": 0.19, "N 2p": 0.066}}, "structure": {"origin_choice": 2, "cell": {"a": 11.407}, "sites": [["Ti", "48f", 0.4443, 0.125, 0.125], ["Cu", "16c", 0, 0, 0], ["Al", "32e", 0.2084, 0.2084, 0.2084], ["N", "16d", 0.5, 0.5, 0.5]], "relaxed_in": "r²SCAN", "starting_structure": "a guess, made by putting other elements into another crystal's structure, and relaxing or resizing it with learned potentials"}, "ground_state": {"method": "r²SCAN", "program": "our DFT code", "energy_above_hull_meV_per_atom": 0, "magnetic_order": "none"}, "notes_on_the_results": {"notes": ["Within 1.5 eV of the Fermi level the density of states, per eV and atom and averaged over about 0.1 eV, is highest (0.94) at −1.25 eV. It stays above half of that from −1.43 to −1.02 eV. Within 1.5 eV of the Fermi level it is lowest (0.23) at −0.85 eV."]}, "run_times": {"this_property": ["Our DFT code, r²SCAN single point with density of states (28 atoms, 6×6×6 k-mesh, 10×10×10 k-mesh for the density of states): 27 s on 16 vCPUs (AMD EPYC)."]}}